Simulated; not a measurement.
{"property": "nucleation of a metal on a surface: a small cluster, flat against heaped", "metal": "Rh", "atoms": 6, "substrate": "Ru(0001), with a quarter layer of O in hcp hollows (2×2)", "series": ["Rh clusters on Ru(0001), with a quarter layer of O in hcp hollows (2×2), by the number of atoms", "Clusters of 6 atoms on Ru(0001), with a quarter layer of O in hcp hollows (2×2), by the metal", "Clusters of 6 Rh atoms, by the substrate"], "slab": "The slab was cut from the bulk crystal, with 4 atomic layers. The lowest 2 are held at the bulk's places. Its cell has 68 atoms.", "method": "Plane-wave PAW DFT, with a dipole correction, a 3×3 k-mesh and 0.15 eV of Gaussian smearing, from which the energies are extrapolated to none. r²SCAN+rVV10 (cutoff 570 eV) chose the structures. RPBE (510 eV) and PBEsol (510 eV) relaxed those again wherever they give a value, with no wider search. All are on r²SCAN+rVV10's lattice. In the DFT code each final energy had a search for lower electronic states with collinear spins, which doesn't try every magnetic order. There is no spin–orbit, zero-point or thermal term, and no vibrations were calculated. The free atom is in each method's lowest state, which needn't be the real atom's.", "search": "The learned potentials PET-MAD-S v1.6.0 and PET-OMat-S v1.0.0 (with D3) and a third one relaxed 550 random, grown and altered starts, and any that split or came within 4.3 Å of its periodic image was dropped. r²SCAN+rVV10 at 450 eV on a 2×2 k-mesh shifted off Γ began to relax 23 of their low structures, and went on with 3, of which 3 had the full settings. A potential also chose some of the relaxations' steps, but every structure here ends on DFT's own forces (at most 0.06 eV/Å, or 0.08 in the other relaxed methods).", "definitions": "A cluster is heaped if an atom sits on top of others, or stands over 1.2 Å above one and clearly further from the slab, so an upright one counts. Any other is called flat, and can be tilted, puckered or even three-dimensional. Either may be a saddle. One under which a bond of the slab has parted counts apart, as reacted. Reactions, alloying and defects weren't searched for. But for their difference, the energies are of the lower of flat and heaped, and a positive binding is a gain.", "known_errors": "This method missed our own marks against measurements. In r²SCAN+rVV10, dimers' binding on metals had a median error of 47% (0.09 eV; always guessing the measured median gives 34%), too strong in 6 of 14, with the right sign in 10 of 11 changes over 0.1 eV. Lone atoms' binding, nearly all on metals, had a median error of 26% (0.53 eV; always guessing the measured median gives 15%), too strong in 21 of 26, with the right sign in 48 of 62 changes over 0.1 eV. Whether the flat cluster of six is the lower gave the observed wetting in 50 of 59 pairs, and wrongly said 'wets' in 9 and 'does not wet' in 0, while guessing that metals alone are wetted gets 50. No nitride, silica or passivated face was among these. A search of twice the effort from another seed, on 25 random pairs of this sort, ended over 0.1 eV lower for 8 of 129 structures and as much higher for 1 (by at most 1.2 eV, or 11% of that one's binding against free atoms). It found 6 forms that the first hadn't, and missed 3. With a denser mesh (and a metal one layer thicker) or a wider sheet, the binding per atom of 12 clusters of four against free atoms moved by at most 0.09 eV (2%). Heaped less flat moved by at most 0.11 eV (10% of its mean size), but for one case whose new search missed the lowest heap, by 2.0 eV.", "doubts": ["Some of these results are doubtful; see the notes after them."], "energies_eV": {"heaped less flat, for the whole cluster (positive if flat is lower)": {"r²SCAN+rVV10": 1.22, "RPBE": 0.91, "PBEsol": 1.2}, "binding per atom, against lone adatoms": {"r²SCAN+rVV10": 0.73, "RPBE": 0.6, "PBEsol": 0.78}, "binding of the last atom, against a lone adatom": {"r²SCAN+rVV10": 1.19, "RPBE": 1.01, "PBEsol": 1.2}, "energy per atom over the bulk metal": {"r²SCAN+rVV10": 1.0, "RPBE": 0.9, "PBEsol": 1.03}, "binding per atom, against free atoms": {"r²SCAN+rVV10": 4.79, "RPBE": 4.08, "PBEsol": 5.65}, "binding against two clusters, of 4 and 2 atoms": {"r²SCAN+rVV10": 1.53, "RPBE": 1.2, "PBEsol": 1.68}, "binding against two clusters, of 3 and 3 atoms": {"r²SCAN+rVV10": 1.13, "RPBE": 1.02, "PBEsol": 1.48}}, "agreement_on_the_sign": {"heaped less flat, for the whole cluster (positive if flat is lower)": "all 3 methods agree", "binding per atom, against lone adatoms": "all 3 methods agree"}, "reacted_over_the_lowest_intact_in_r²SCAN+rVV10_eV": -1.09, "structures_in_r²SCAN+rVV10": {"surface_cell_ang": [[10.79, 0.0], [-5.39, 9.34]], "flat": {"shape": "planar", "raised_atoms": 0, "distances_between_neighbours_ang": [2.48, 2.48, 2.48, 2.6, 2.6, 2.6, 2.6, 2.6, 2.6], "each_atom's_nearest_in_the_slab_ang": ["O 2.09", "O 2.08", "Ru 2.57, Ru 2.57, Ru 2.65", "Ru 2.57, Ru 2.57, Ru 2.65", "O 2.09", "Ru 2.57, Ru 2.57, Ru 2.65"], "heights_over_the_clean_slab's_highest_atom_but_H_ang": [1.05, 1.05, 1.02, 1.02, 1.05, 1.02], "largest_move_of_a_slab_atom_but_H_ang": 0.18, "bader_charge_e": 0.14, "atoms'_Hirshfeld_moments_muB": [0.2, 0.2, 0.2, 0.2, 0.2, 0.2], "moment_of_the_cell_muB": 1.9, "work_function_eV": 4.41, "binding_within_the_cluster_lifted_off_and_frozen_eV": 13.76, "binding_of_that_frozen_cluster_to_the_slab_eV": 14.98, "distance_to_its_periodic_image_ang": 5.6, "atoms_from_its_middle_ang": ["Rh -1.24 -0.72 0.02", "Rh 1.24 -0.72 0.02", "Rh -2.60 1.50 -0.02", "Rh 0.00 -3.01 -0.02", "Rh 0.00 1.43 0.02", "Rh 2.60 1.50 -0.02"], "nearest_slab_atoms_ang": ["O 2.84 -1.64 -0.95", "O 0.00 3.28 -0.95", "O -2.84 -1.64 -0.95", "Ru -1.44 2.32 -2.15", "Ru 1.29 -2.40 -2.15", "Ru -2.73 0.08 -2.15", "Ru 2.73 0.08 -2.15", "Ru 1.44 2.32 -2.15", "Ru -1.29 -2.40 -2.15", "Ru 0.00 0.00 -2.15", "Ru 3.98 2.30 -2.14", "Ru 0.00 -4.59 -2.14", "Ru -3.98 2.30 -2.14", "O 5.39 3.11 -0.97"]}, "heaped": {"shape": "three-dimensional", "raised_atoms": 1, "distances_between_neighbours_ang": [2.45, 2.45, 2.48, 2.57, 2.57, 2.59, 2.6, 2.6, 2.61, 2.61], "each_atom's_nearest_in_the_slab_ang": ["O 2.03", "O 2.03", "Ru 4.20", "Ru 2.57, Ru 2.58, Ru 2.64", "O 2.06", "Ru 2.57, Ru 2.58, Ru 2.64"], "heights_over_the_clean_slab's_highest_atom_but_H_ang": [1.1, 1.1, 3.06, 1.03, 1.08, 1.03], "largest_move_of_a_slab_atom_but_H_ang": 0.17, "bader_charge_e": 0.33, "atoms'_Hirshfeld_moments_muB": [0.7, 0.7, 1.2, 0.6, 0.6, 0.6], "moment_of_the_cell_muB": 6.8, "work_function_eV": 4.14, "binding_within_the_cluster_lifted_off_and_frozen_eV": 15.11, "binding_of_that_frozen_cluster_to_the_slab_eV": 12.41, "distance_to_its_periodic_image_ang": 5.6, "atoms_from_its_middle_ang": ["Rh 1.72 -0.50 -0.30", "Rh 0.43 1.74 -0.30", "Rh 0.45 0.26 1.66", "Rh 0.43 -2.76 -0.37", "Rh -0.85 -0.49 -0.32", "Rh -2.17 1.76 -0.37"], "nearest_slab_atoms_ang": ["O 3.27 -1.32 -1.31", "O 0.49 3.50 -1.31", "O -2.40 -1.38 -1.34", "Ru 1.72 -2.15 -2.51", "Ru -1.00 2.57 -2.51", "Ru -0.85 -2.15 -2.52", "Ru -2.29 0.34 -2.52", "Ru 0.43 -4.34 -2.49", "Ru -3.54 2.54 -2.49", "Ru 0.45 0.26 -2.55", "Ru 3.16 0.34 -2.50", "Ru 1.87 2.56 -2.50", "O 0.40 -6.00 -1.36"]}, "reacted": {"shape": "planar", "distances_between_neighbours_ang": [2.56, 2.57, 2.58, 2.58, 2.61, 2.62, 2.68, 2.73, 2.73], "each_atom's_nearest_in_the_slab_ang": ["O 2.03", "Ru 2.54, Ru 2.63, Ru 2.65", "Ru 2.56, Ru 2.57, Ru 2.58", "Ru 2.54, Ru 2.64, Ru 2.65", "Ru 2.54, Ru 2.58, Ru 2.65", "O 2.03"], "heights_over_the_clean_slab's_highest_atom_but_H_ang": [0.83, 0.94, 0.87, 0.94, 0.93, 0.81], "slab_bonds_parted": {"O–Ru": 4}, "largest_move_of_a_slab_atom_but_H_ang": 2.06, "bader_charge_e": -0.06, "atoms'_Hirshfeld_moments_muB": [0.3, 0.4, 0.5, 0.4, 0.7, 0.0], "moment_of_the_cell_muB": 3.1, "work_function_eV": 4.55, "distance_to_its_periodic_image_ang": 4.7, "atoms_from_its_middle_ang": ["Rh -1.99 1.22 -0.06", "Rh 0.58 1.16 0.06", "Rh -0.64 -1.16 -0.01", "Rh 1.97 -1.20 0.06", "Rh -0.65 3.42 0.04", "Rh 0.74 -3.44 -0.08"], "nearest_slab_atoms_ang": ["O -3.97 1.47 -0.41", "O 0.00 -5.30 -0.40", "Ru 0.73 -1.86 -2.06", "Ru -1.96 2.85 -2.07", "Ru -0.71 -4.32 -1.98", "Ru -0.61 0.41 -2.06", "Ru -3.43 0.40 -2.00", "Ru 2.17 -4.25 -2.05", "Ru -1.97 -1.89 -2.09", "Ru 0.72 2.75 -2.04", "Ru 2.01 0.40 -2.04", "Ru 3.37 -1.90 -2.07", "Ru -0.68 5.09 -2.02", "O 3.43 1.23 -0.87", "O 0.76 5.91 -0.88"]}}, "lone_adatom": {"binding_against_the_free_atom_eV": {"r²SCAN+rVV10": 4.06, "RPBE": 3.48, "PBEsol": 4.87}, "in_r²SCAN+rVV10": {"each_atom's_nearest_in_the_slab_ang": ["Ru 2.42, Ru 2.50, Ru 2.50"], "heights_over_the_clean_slab's_highest_atom_but_H_ang": [0.78], "largest_move_of_a_slab_atom_but_H_ang": 0.11, "bader_charge_e": 0.02, "atoms'_Hirshfeld_moments_muB": [0.6], "moment_of_the_cell_muB": 3.6, "work_function_eV": 4.79}}, "free_atom's_unpaired_electrons": {"r²SCAN+rVV10": 3.0, "RPBE": 3.0, "PBEsol": 3.0}, "bulk_metal_cohesive_energy_eV": {"r²SCAN+rVV10": 5.79, "RPBE": 4.99, "PBEsol": 6.67}, "clean_slab_in_r²SCAN+rVV10": {"work_function_eV": 5.3}, "other_runs": "Those of the lone adatom, the clean slab and the other references are in this pair's record of two atoms, and each smaller cluster's in its own.", "notes_on_the_results": {"doubts": ["With 4 and 6 Rh a learned potential gave a lower structure that came too near its periodic image, such as an endless chain, so a larger cell may hold a lower and longer shape.", "With 3, 4, 5 and 6 Rh a reacted structure lies lower in r²SCAN+rVV10, so the intact ones that the energies use are only metastable.", "The program questioned the state or energy of the lone adatom in r²SCAN+rVV10 (unconfirmed_state) and the heaped cluster of 5 in r²SCAN+rVV10 (unconfirmed_state).", "The clean slab is magnetic in r²SCAN+rVV10, which may be an artefact, and the energies there include whatever of that magnetism the metal quenches."]}, "run_times": ["relaxations with a learned potential, and not DFT, 5 runs (74 atoms): 1 to 28 s each on one shared H100.", "search for a cluster's structures on the learned potential PET-MAD-S v1.6.0 (74 atoms): 650 s on 8 vCPUs (AMD EPYC).", "search for a cluster's structures on the learned potential PET-OMat-S v1.0.0 (74 atoms): 589 s on 8 vCPUs (AMD EPYC).", "r²SCAN+rVV10 points of a first look at a cluster, in the DFT code, 10 runs (74 atoms): 178 to 1,047 s each on 8 vCPUs (AMD EPYC, Intel Xeon).", "r²SCAN+rVV10 points of a first look at a cluster (first steps chosen on PET-OMat-S v1.0.0, corrected to them), in the DFT code, 6 runs (74 atoms): 304 to 859 s each on 8 vCPUs (AMD EPYC, Intel Xeon).", "r²SCAN+rVV10 points of a first look at a cluster (first steps chosen on PET-MAD-S v1.6.0, corrected to them), in the DFT code, 7 runs (74 atoms): 209 to 723 s each on 8 vCPUs (AMD EPYC, Intel Xeon).", "r²SCAN+rVV10 points that relax a cluster, with the search for lower states, in the DFT code (74 atoms): 2,212 s on 16 vCPUs (AMD EPYC).", "r²SCAN+rVV10 points that relax a cluster, with the search for lower states (first steps chosen on PET-MAD-S v1.6.0, corrected to them), in the DFT code (74 atoms): 790 s on 16 vCPUs (AMD EPYC).", "r²SCAN+rVV10 points that relax a cluster, with the search for lower states (first steps chosen on PET-OMat-S v1.0.0, corrected to them), in the DFT code (74 atoms): 1,438 s on 16 vCPUs (AMD EPYC).", "RPBE points that relax a cluster, with the search for lower states, in the DFT code (74 atoms): 920 s on 16 vCPUs (Intel Xeon).", "PBEsol points that relax a cluster, with the search for lower states, in the DFT code (74 atoms): 798 s on 16 vCPUs (Intel Xeon).", "r²SCAN+rVV10 single points of a cluster lifted off its slab, with the search for lower states, in the DFT code, 2 runs (6 atoms): 390 to 894 s each on 8 vCPUs (AMD EPYC, Intel Xeon).", "RPBE points that relax a cluster, with the search for lower states (first steps chosen on PET-MAD-S v1.6.0, corrected to them), in the DFT code (74 atoms): 930 s on 16 vCPUs (Intel Xeon).", "PBEsol points that relax a cluster, with the search for lower states (first steps chosen on PET-MAD-S v1.6.0, corrected to them), in the DFT code (74 atoms): 554 s on 16 vCPUs (AMD EPYC)."]}